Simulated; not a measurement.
{"property": "nucleation of a metal on a surface: a small cluster, flat against heaped", "metal": "In", "atoms": 2, "substrate": "α-cristobalite SiO₂(101) with 4.9 F per nm²", "series": ["In clusters on α-cristobalite SiO₂(101) with 4.9 F per nm², by the number of atoms", "Clusters of 2 atoms on α-cristobalite SiO₂(101) with 4.9 F per nm², by the metal", "Clusters of 2 In atoms, by the substrate"], "slab": "The slab was cut from the bulk crystal, with two sheets of tetrahedra. Its lowest layers are held at the bulk's places, and their cut bonds are capped with H. Its top was annealed with the learned potential PET-MAD-S 1.6, and r²SCAN+rVV10 then chose among several forms. Its cell has 104 atoms.", "method": "Plane-wave PAW DFT, with a dipole correction, a 2×2 k-mesh and 0.03 eV of Gaussian smearing, from which the energies are extrapolated to none. r²SCAN+rVV10 (cutoff 570 eV) chose the structures. PBEsol (510 eV) and rev-vdW-DF2 (510 eV) relaxed those again wherever they give a value, with no wider search. All are on r²SCAN+rVV10's lattice. HSE06+D3(BJ) (510 eV) gives single points on r²SCAN+rVV10's structures. In the DFT code each final energy had a search for lower electronic states with collinear spins, which doesn't try every magnetic order. There is no spin–orbit, zero-point or thermal term, and no vibrations were calculated. The free atom is in each method's lowest state, which needn't be the real atom's.", "search": "The learned potentials PET-MAD-S v1.6.0 and PET-OMat-S v1.0.0 (with D3) and a third one relaxed 350 random, grown and altered starts, and any that split or came within 4.3 Å of its periodic image was dropped. r²SCAN+rVV10 at 450 eV on a 1×1 k-mesh shifted off Γ began to relax 13 of their low structures, and went on with 7, of which 4 had the full settings. A potential also chose some of the relaxations' steps, but every structure here ends on DFT's own forces (at most 0.06 eV/Å, or 0.08 in the other relaxed methods).", "definitions": "A cluster is heaped if an atom sits on top of others, or stands over 1.2 Å above one and clearly further from the slab, so an upright one counts. Any other is called flat, and can be tilted, puckered or even three-dimensional. Either may be a saddle. One under which a bond of the slab has parted counts apart, as reacted. Reactions, alloying and defects weren't searched for. But for their difference, the energies are of the lower of flat and heaped, and a positive binding is a gain.", "known_errors": "This method missed our own marks against measurements. In r²SCAN+rVV10, dimers' binding on metals had a median error of 47% (0.09 eV; always guessing the measured median gives 34%), too strong in 6 of 14, with the right sign in 10 of 11 changes over 0.1 eV. Lone atoms' binding, nearly all on metals, had a median error of 26% (0.53 eV; always guessing the measured median gives 15%), too strong in 21 of 26, with the right sign in 48 of 62 changes over 0.1 eV. Whether the flat cluster of six is the lower gave the observed wetting in 50 of 59 pairs, and wrongly said 'wets' in 9 and 'does not wet' in 0, while guessing that metals alone are wetted gets 50. No nitride, silica or passivated face was among these. A search of twice the effort from another seed, on 25 random pairs of this sort, ended over 0.1 eV lower for 8 of 129 structures and as much higher for 1 (by at most 1.2 eV, or 11% of that one's binding against free atoms). It found 6 forms that the first hadn't, and missed 3. With a denser mesh (and a metal one layer thicker) or a wider sheet, the binding per atom of 12 clusters of four against free atoms moved by at most 0.09 eV (2%). Heaped less flat moved by at most 0.11 eV (10% of its mean size), but for one case whose new search missed the lowest heap, by 2.0 eV.", "energies_eV": {"binding per atom, against lone adatoms": {"r²SCAN+rVV10": 0.6, "PBEsol": 0.65, "rev-vdW-DF2": 0.55, "HSE06+D3(BJ)": 0.55}, "binding of the last atom, against a lone adatom": {"r²SCAN+rVV10": 1.19, "PBEsol": 1.3, "rev-vdW-DF2": 1.11, "HSE06+D3(BJ)": 1.1}, "binding per atom, against free atoms": {"r²SCAN+rVV10": 0.89, "PBEsol": 0.82, "rev-vdW-DF2": 0.83, "HSE06+D3(BJ)": 0.96}}, "agreement_on_the_sign": {"binding per atom, against lone adatoms": "all 4 methods agree"}, "forms_not_found": {"heaped": "Of the heaped structures that r²SCAN+rVV10 followed, 5 became flat."}, "structures_in_r²SCAN+rVV10": {"surface_cell_ang": [[12.86, 0.0], [-2.05, 12.69]], "flat": {"shape": "a line", "raised_atoms": 0, "distances_between_neighbours_ang": [3.0], "each_atom's_nearest_in_the_slab_ang": ["F 3.22", "F 3.10"], "heights_over_the_clean_slab's_highest_atom_but_H_ang": [1.8, 1.76], "largest_move_of_a_slab_atom_but_H_ang": 0.05, "bader_charge_e": 0.12, "atoms'_Hirshfeld_moments_muB": [0.9, 0.9], "moment_of_the_cell_muB": 2.0, "highest_filled_and_lowest_empty_level_on_the_mesh_from_the_vacuum_eV": [-3.8, -3.1], "binding_within_the_cluster_lifted_off_and_frozen_eV": 1.42, "binding_of_that_frozen_cluster_to_the_slab_eV": 0.35, "distance_to_its_periodic_image_ang": 10.6, "atoms_from_its_middle_ang": ["In 1.22 -0.88 0.02", "In -1.22 0.88 -0.02"], "nearest_slab_atoms_ang": ["F 0.87 1.38 -2.25"]}}, "states_in_HSE06+D3(BJ)": {"flat": {"moment_of_the_cell_muB": 2.0, "highest_filled_and_lowest_empty_level_on_the_mesh_from_the_vacuum_eV": [-3.82, -2.86]}, "clean slab": {"band_edges_from_the_vacuum_on_a_2x2_mesh_through_Gamma_eV": [-10.29, -2.06]}}, "lone_adatom": {"binding_against_the_free_atom_eV": {"r²SCAN+rVV10": 0.29, "PBEsol": 0.17, "rev-vdW-DF2": 0.27, "HSE06+D3(BJ)": 0.41}, "in_r²SCAN+rVV10": {"each_atom's_nearest_in_the_slab_ang": ["O 3.19, F 3.39, F 3.42"], "heights_over_the_clean_slab's_highest_atom_but_H_ang": [1.31], "largest_move_of_a_slab_atom_but_H_ang": 0.06, "bader_charge_e": 0.1, "atoms'_Hirshfeld_moments_muB": [0.8], "moment_of_the_cell_muB": 1.0, "highest_filled_and_lowest_empty_level_on_the_mesh_from_the_vacuum_eV": [-3.29, -2.6]}}, "free_atom's_unpaired_electrons": {"r²SCAN+rVV10": 1.0, "PBEsol": 1.0, "rev-vdW-DF2": 1.0, "HSE06+D3(BJ)": 1.0}, "clean_slab_in_r²SCAN+rVV10": {"band_edges_from_the_vacuum_on_a_2x2_mesh_through_Gamma_eV": [-9.39, -2.32]}, "run_times": ["relaxations with a learned potential, and not DFT, 6 runs (105 to 106 atoms): 1 to 13 s each on one shared H100.", "search for a cluster's structures on the learned potential PET-MAD-S v1.6.0, 2 runs (105 to 106 atoms): 270 to 652 s each on 8 vCPUs (AMD EPYC).", "search for a cluster's structures on the learned potential PET-OMat-S v1.0.0, 2 runs (105 to 106 atoms): 350 to 602 s each on 8 vCPUs (AMD EPYC).", "r²SCAN+rVV10 points of a first look at a cluster, in the DFT code, 11 runs (105 to 106 atoms): 171 to 560 s each on 8 vCPUs (AMD EPYC, AMD EPYC 9755, Intel Xeon).", "r²SCAN+rVV10 points of a first look at a cluster (first steps chosen on PET-MAD-S v1.6.0, corrected to them), in the DFT code, 4 runs (105 to 106 atoms): 195 to 564 s each on 8 vCPUs (AMD EPYC, AMD EPYC 9755).", "r²SCAN+rVV10 points of a first look at a cluster (first steps chosen on PET-OMat-S v1.0.0, corrected to them), in the DFT code, 6 runs (105 to 106 atoms): 103 to 1,062 s each on 8 vCPUs (AMD EPYC, AMD EPYC 9755, Intel Xeon).", "r²SCAN+rVV10 points that relax a cluster, in the DFT code, 11 runs (105 to 106 atoms): 180 to 1,059 s each on 8 vCPUs (AMD EPYC, AMD EPYC 9755, Intel Xeon).", "r²SCAN+rVV10 points that relax a cluster, with the search for lower states, in the DFT code, 6 runs (105 to 106 atoms): 274 to 3,060 s each on 16 vCPUs (AMD EPYC, AMD EPYC 9755, Intel Xeon, Intel Xeon 6975P-C).", "PBEsol points that relax a cluster, with the search for lower states, in the DFT code, 2 runs (105 to 106 atoms): 202 to 258 s each on 16 vCPUs (AMD EPYC, Intel Xeon).", "rev-vdW-DF2 points that relax a cluster, with the search for lower states, in the DFT code, 2 runs (105 to 106 atoms): 191 to 709 s each on 16 vCPUs (AMD EPYC, Intel Xeon).", "HSE06+D3(BJ) single point of a cluster on its slab, with the search for lower states, in the DFT code, 2 runs (105 to 106 atoms): 1,004 to 1,474 s each on 32 vCPUs (AMD EPYC).", "r²SCAN+rVV10 single points of a cluster lifted off its slab, with the search for lower states, in the DFT code (2 atoms): 521 s on 8 vCPUs (AMD EPYC 9755).", "r²SCAN+rVV10 relaxation of a clean slab (104 atoms): 128 s on 16 vCPUs (AMD EPYC).", "test of whether clusters break a slab's bonds, on the learned potential PET-MAD-S v1.6.0 (108 atoms): 116 s on 4 vCPUs (Intel Xeon).", "test of whether clusters break a slab's bonds, on the learned potential PET-OMat-S v1.0.0 (108 atoms): 134 s on 4 vCPUs (Intel Xeon).", "drawing of a cluster's random starts, 14 runs (105 to 110 atoms): 3 to 4 s each on 4 vCPUs (AMD EPYC, Intel Xeon).", "PBEsol relaxation of a clean slab, 2 runs (104 atoms): 28 to 77 s each on 16 vCPUs (AMD EPYC).", "rev-vdW-DF2 relaxation of a clean slab, 2 runs (104 atoms): 52 to 108 s each on 16 vCPUs (AMD EPYC).", "r²SCAN+rVV10 single point of a clean slab, with the search for lower states, in the DFT code (104 atoms): 101 s on 16 vCPUs (AMD EPYC).", "r²SCAN+rVV10 states of a free atom in the DFT code (1 atoms): 224 s on 8 vCPUs (AMD EPYC).", "r²SCAN+rVV10 single point of a clean slab, for its band edges, in the DFT code (104 atoms): 9 s on one H200.", "PBEsol single point of a clean slab, with the search for lower states, in the DFT code (104 atoms): 59 s on 16 vCPUs (AMD EPYC).", "PBEsol states of a free atom in the DFT code (1 atoms): 118 s on 8 vCPUs (AMD EPYC).", "rev-vdW-DF2 single point of a clean slab, with the search for lower states, in the DFT code (104 atoms): 75 s on 16 vCPUs (AMD EPYC).", "rev-vdW-DF2 states of a free atom in the DFT code (1 atoms): 142 s on 8 vCPUs (AMD EPYC).", "HSE06+D3(BJ) single point of a clean slab, with the search for lower states, in the DFT code (104 atoms): 43 s on one H200.", "HSE06+D3(BJ) states of a free atom in the DFT code (1 atoms): 234 s on 8 vCPUs (AMD EPYC).", "HSE06+D3(BJ) single point of a clean slab, for its band edges, in the DFT code (104 atoms): 10 s on one H100."]}